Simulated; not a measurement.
{"subject": "Diffusion of As in place of Si, with one Si vacancy, at charge 0, along the Σ5 (310)[001] symmetric tilt boundary of Si (diamond)", "series": ["Vacancies, alone or with a guest, diffusing along the Σ5 (310)[001] symmetric tilt boundary of Si (diamond), in which the moving element or its charge changes", "Diffusion of As in place of Si, with one Si vacancy, at charge 0, along grain boundaries of Si (diamond), in which the boundary changes"], "method": "Plane-wave PAW r²SCAN, at a cutoff of 390 eV, with no spin–orbit coupling, zero-point energy, tunnelling or entropy. The periodic cell has 144 sites and one defect, 10.2 Å from its images. Its size is fixed, as are the atoms at its second boundary, 15.6 Å away. The perfect crystal's cell has 216 sites, and meshes that are about as dense. A learned potential proposed the defect's forms and the hops between them, some of several atoms at once, within about 4.5 Å of the boundary. An optimiser of ours then relaxed on r²SCAN's forces the forms that might be lowest, and the forms and saddles of the lowest routes, aiming at 0.03 eV/Å, on 6 k-points and with a Gaussian smearing of 0.01 eV. It passed by those of the host's hops that the potential, corrected by the case's DFT results, put about 0.3 eV or more under their route's top. Hops in which atoms pass from site to site in a ring round the cell were left out. Each relaxed hop was traced from end to end, in steps that move no atom by more than about 0.7 Å, so a short one may have no points but its ends and its top. No frequencies were calculated. Each energy is a single point on 6 k-points, with a search for lower electronic states, extrapolated from a smearing of 0.01 eV. In the hybrids that search is the program's lighter one. The other methods are such single points on r²SCAN's deciding structures, on 6 k-points, scaled to their own volume of Si: HSE06 (300 eV, lengths × 0.999), DD-PBE0 (300 eV, lengths × 1.0024) and PBEsol (300 eV, lengths × 0.9978). Lengths, charges and moments are r²SCAN's. DD-PBE0 is a dielectric-dependent hybrid, whose share of exact exchange, 0.085, is one over r²SCAN's electronic permittivity of the host. Levels are means over the k-points, counted from the perfect crystal's valence edge. One with little share near the defect is the host's. A route is a chain of hops that carries As on without end, at least partly along the named direction, and its migration barrier is its highest point over that defect's lowest form. A guest and its vacancy or extra atom travel together, within about half the cell's width, so routes on which they part are left out. Each migration barrier counts from the lowest state in its own cell, so where the boundary binds the mover it can have a higher one than the crystal and still carry more.", "known_errors": "In random cases with a gap, a second search, twice as hard and on another potential, changed the easiest direction's value by 0.14 eV on average (10% of the mean value), and by over 0.1 eV in 2 of 12, and the other direction's by 0.05 eV on average (3% of the mean value), and by over 0.1 eV in 1 of 10. In tests, mostly of metals' grain boundaries, a new search in a cell of about twice the area changed the easiest direction's value by 0.15 eV on average (8% of the mean value), and by over 0.1 eV in 7 of 12, and the other direction's by 0.13 eV on average (6% of the mean value), and by over 0.1 eV in 3 of 11. One ordered boundary or interface at 0 K isn't a real one, which is more disordered and has many routes.", "lab_check": "Too few measurements could be compared to pass or fail our migration barriers in semiconductors. The mean error of r²SCAN was 1.39 eV for 5 activation energies of guests in polycrystalline Si, two of them of one guest (51% of their size, with 4 of ours too low). A dopant's measured one includes the cost of forming the defect that carries it, which a migration barrier doesn't. Counted instead from the dopant on its site, as we did only afterwards, As's two values are 30 and 33% too low.", "clean_boundary": {"method": "r²SCAN", "crystal": "diamond", "sigma": 5, "disorientation_deg": 36.87, "energy_J_m2": 0.403, "excess_volume_A": 0.14, "work_of_separation_J_m2": 2.89, "roomiest_hole_radius_A": 2.53, "roomiest_hole_radius_in_the_bulk_A": 2.36, "repeat_in_coincidence_cells": 1, "found_by": "A search of 964 trials on interatomic potentials, ranked by the learned PET-MAD, varied the grains' slide, the boundary's number of atoms and its repeat, at the crystal's composition. r²SCAN relaxed the lowest candidates, and this is the lowest of those that ended soundly, or the simplest that ties with it."}, "gap_of_the_perfect_crystal_eV": {"r²SCAN": 0.77, "HSE06": 1.13, "DD-PBE0": 0.99, "PBEsol": 0.47}, "in_the_perfect_crystal": [{"defect": "As in place of Si, with one Si vacancy", "searched": {"PET-MAD": {"starts": 13, "forms": 4, "paths": 10}, "r²SCAN": {"forms": 3, "paths": 3, "further_tops_looked_at": 8}}, "forms": [{"form": "A", "As": {"neighbours_A": {"Si": [2.4, 2.4, 2.41]}, "next_atom_beyond_those_A": 3.55, "Voronoi_volume_A3": 24.2, "from_the_nearest_Si_site_A": 0.16, "Bader_charge_e": -0.92, "moment_muB": 0.02}, "emptiest_Si_site_before_it_was_emptied": {"neighbours_A": {"Si": [2.36, 2.36, 2.36, 2.36]}, "next_atom_beyond_those_A": 3.85, "Voronoi_volume_A3": 20.2}, "nearest_atom_to_that_site_now_A": 2.03, "As_to_that_A": 2.2, "levels": {"r²SCAN": {"highest_filled": {"eV": 0.03, "share_near_the_defect": 0.31}, "lowest_empty": {"eV": 0.67, "share_near_the_defect": 0.38}, "cell_moment_muB": 1.0}, "HSE06": {"highest_filled": {"eV": 0.08, "share_near_the_defect": 0.34}, "lowest_empty": {"eV": 1.01, "share_near_the_defect": 0.39}, "cell_moment_muB": 1.0}}, "over_the_lowest_form_eV": {"r²SCAN": 0.0}}, {"form": "B", "As": {"neighbours_A": {"Si": [2.4, 2.41, 2.42, 2.42]}, "next_atom_beyond_those_A": 3.72, "Voronoi_volume_A3": 21.1, "from_the_nearest_Si_site_A": 0.06, "Bader_charge_e": -1.19, "moment_muB": 0.0}, "emptiest_Si_site_before_it_was_emptied": {"neighbours_A": {"Si": [2.36, 2.36, 2.36, 2.36]}, "next_atom_beyond_those_A": 3.85, "Voronoi_volume_A3": 20.2}, "nearest_atom_to_that_site_now_A": 1.93, "As_to_that_A": 3.87, "levels": {"r²SCAN": {"highest_filled": {"eV": 0.18, "share_near_the_defect": 0.41}, "lowest_empty": {"eV": 0.69, "share_near_the_defect": 0.36}, "cell_moment_muB": 1.0}}, "over_the_lowest_form_eV": {"r²SCAN": 1.01}}, {"form": "C", "As": {"neighbours_A": {"Si": [2.42, 2.42, 2.43, 2.43]}, "next_atom_beyond_those_A": 3.84, "Voronoi_volume_A3": 21.4, "from_the_nearest_Si_site_A": 0.02, "Bader_charge_e": -1.21, "moment_muB": 0.0}, "emptiest_Si_site_before_it_was_emptied": {"neighbours_A": {"Si": [2.36, 2.36, 2.36, 2.36]}, "next_atom_beyond_those_A": 3.85, "Voronoi_volume_A3": 20.2}, "nearest_atom_to_that_site_now_A": 2.11, "As_to_that_A": 4.5, "levels": {"r²SCAN": {"highest_filled": {"eV": 0.19, "share_near_the_defect": 0.37}, "lowest_empty": {"eV": 0.77, "share_near_the_defect": 0.38}, "cell_moment_muB": 3.0}}, "over_the_lowest_form_eV": {"r²SCAN": 1.04}}], "main_hops": [{"hop": 1, "between_forms": ["A", "A"], "atoms_that_move_A": [["As", 2.04]], "As_at_the_top": {"neighbours_A": {"Si": [2.78, 2.79, 2.83, 2.83, 2.86, 2.86]}, "next_atom_beyond_those_A": 3.99, "Voronoi_volume_A3": 22.7, "Bader_charge_e": -0.28, "moment_muB": -0.02}, "levels": {"r²SCAN": {"highest_filled": {"eV": 0.05, "share_near_the_defect": 0.31}, "lowest_empty": {"eV": 0.41, "share_near_the_defect": 0.45}, "cell_moment_muB": -1.0}}, "top_over_its_two_ends_eV": {"r²SCAN": [1.08, 1.08]}, "top_over_the_lowest_form_eV": {"r²SCAN": 1.08}}, {"hop": 2, "between_forms": ["B", "A"], "atoms_that_move_A": [["Si", 1.73]], "Si_at_the_top": {"neighbours_A": {"Si": [2.42, 2.51], "As": [2.45]}, "next_atom_beyond_those_A": 2.98, "Voronoi_volume_A3": 22.0, "Bader_charge_e": 0.27, "moment_muB": -0.0}, "levels": {"r²SCAN": {"highest_filled": {"eV": 0.42, "share_near_the_defect": 0.45}, "lowest_empty": {"eV": 0.64, "share_near_the_defect": 0.46}}, "HSE06": {"highest_filled": {"eV": 0.36, "share_near_the_defect": 0.44}, "lowest_empty": {"eV": 0.83, "share_near_the_defect": 0.49}, "cell_moment_muB": 1.0}}, "top_over_its_two_ends_eV": {"r²SCAN": [0.12, 1.13]}, "top_over_the_lowest_form_eV": {"r²SCAN": 1.13}}, {"hop": 3, "between_forms": ["B", "C"], "atoms_that_move_A": [["Si", 1.69]], "Si_at_the_top": {"neighbours_A": {"Si": [2.4, 2.45, 2.46]}, "next_atom_beyond_those_A": 3.09, "Voronoi_volume_A3": 21.7, "Bader_charge_e": 0.15, "moment_muB": -0.09}, "levels": {"r²SCAN": {"highest_filled": {"eV": 0.22, "share_near_the_defect": 0.46}, "lowest_empty": {"eV": 0.71, "share_near_the_defect": 0.48}, "cell_moment_muB": -1.0}, "HSE06": {"highest_filled": {"eV": 0.31, "share_near_the_defect": 0.49}, "lowest_empty": {"eV": 1.03, "share_near_the_defect": 0.5}, "cell_moment_muB": 1.0}}, "top_over_its_two_ends_eV": {"r²SCAN": [0.13, 0.09]}, "top_over_the_lowest_form_eV": {"r²SCAN": 1.14}}], "lowest_route_in_any_direction": {"hops_in_a_repeat": 18, "repeat_A": 3.85, "highest_hop": 3, "migration_barrier_eV": {"r²SCAN": 1.14, "HSE06": 1.17, "DD-PBE0": 1.11, "PBEsol": 0.97}}}], "at_the_boundary": [{"defect": "As in place of Si, with one Si vacancy", "searched": {"PET-MAD": {"starts": 250, "forms": 216, "paths": 306}, "r²SCAN": {"forms": 44, "paths": 30, "further_tops_looked_at": 17}}, "forms": [{"form": "A", "As": {"height_A": 2.46, "neighbours_A": {"Si": [2.41, 2.42, 2.42]}, "next_atom_beyond_those_A": 3.68, "Voronoi_volume_A3": 26.9, "from_the_nearest_Si_site_A": 0.15, "moment_muB": 0.01}, "emptiest_Si_site_before_it_was_emptied": {"height_A": 0.91, "neighbours_A": {"Si": [2.34, 2.38, 2.38, 2.44]}, "next_atom_beyond_those_A": 3.48, "Voronoi_volume_A3": 21.2}, "nearest_atom_to_that_site_now_A": 2.1, "As_to_that_A": 2.28, "levels": {"r²SCAN": {"highest_filled": {"eV": -0.14, "share_near_the_defect": 0.46}, "lowest_empty": {"eV": 0.79, "share_near_the_defect": 0.41}, "cell_moment_muB": 1.0}, "HSE06": {"highest_filled": {"eV": -0.07, "share_near_the_defect": 0.48}, "lowest_empty": {"eV": 1.15, "share_near_the_defect": 0.41}, "cell_moment_muB": 1.0}}, "over_the_lowest_form_eV": {"r²SCAN": 0.0}}, {"form": "B", "As": {"height_A": 2.65, "neighbours_A": {"Si": [2.37, 2.39, 2.41]}, "next_atom_beyond_those_A": 3.32, "Voronoi_volume_A3": 23.6, "from_the_nearest_Si_site_A": 0.34, "moment_muB": 0.05}, "emptiest_Si_site_before_it_was_emptied": {"height_A": 1.89, "neighbours_A": {"Si": [2.33, 2.34, 2.38, 2.38]}, "next_atom_beyond_those_A": 3.49, "Voronoi_volume_A3": 20.6}, "nearest_atom_to_that_site_now_A": 2.02, "As_to_that_A": 2.02, "levels": {"r²SCAN": {"highest_filled": {"eV": -0.05, "share_near_the_defect": 0.53}, "lowest_empty": {"eV": 0.8, "share_near_the_defect": 0.44}, "cell_moment_muB": 1.0}, "HSE06": {"highest_filled": {"eV": 0.04, "share_near_the_defect": 0.55}, "lowest_empty": {"eV": 1.15, "share_near_the_defect": 0.45}, "cell_moment_muB": 1.0}}, "over_the_lowest_form_eV": {"r²SCAN": 0.04}}, {"form": "C", "As": {"height_A": 0.32, "neighbours_A": {"Si": [2.36, 2.38, 2.39]}, "next_atom_beyond_those_A": 3.48, "Voronoi_volume_A3": 25.6, "from_the_nearest_Si_site_A": 0.15, "Bader_charge_e": -1.05, "moment_muB": 0.02}, "emptiest_Si_site_before_it_was_emptied": {"height_A": 0.91, "neighbours_A": {"Si": [2.34, 2.38, 2.38, 2.44]}, "next_atom_beyond_those_A": 3.48, "Voronoi_volume_A3": 21.2}, "nearest_atom_to_that_site_now_A": 2.09, "As_to_that_A": 2.4, "levels": {"r²SCAN": {"highest_filled": {"eV": -0.22, "share_near_the_defect": 0.36}, "lowest_empty": {"eV": 0.73, "share_near_the_defect": 0.46}, "cell_moment_muB": 1.0}}, "over_the_lowest_form_eV": {"r²SCAN": 0.1}}, {"form": "D", "As": {"height_A": 1.74, "neighbours_A": {"Si": [2.39, 2.42, 2.43]}, "next_atom_beyond_those_A": 3.59, "Voronoi_volume_A3": 25.7, "from_the_nearest_Si_site_A": 0.18, "Bader_charge_e": -0.86, "moment_muB": 0.02}, "emptiest_Si_site_before_it_was_emptied": {"height_A": 0.99, "neighbours_A": {"Si": [2.33, 2.34, 2.36, 2.39]}, "next_atom_beyond_those_A": 3.49, "Voronoi_volume_A3": 20.0}, "nearest_atom_to_that_site_now_A": 1.95, "As_to_that_A": 2.29, "levels": {"r²SCAN": {"highest_filled": {"eV": -0.04, "share_near_the_defect": 0.43}, "lowest_empty": {"eV": 0.68, "share_near_the_defect": 0.38}, "cell_moment_muB": 1.0}}, "over_the_lowest_form_eV": {"r²SCAN": 0.58}}, {"form": "E", "As": {"height_A": 1.0, "neighbours_A": {"Si": [2.38, 2.38, 2.4]}, "next_atom_beyond_those_A": 3.42, "Voronoi_volume_A3": 24.4, "from_the_nearest_Si_site_A": 0.17, "Bader_charge_e": -0.91, "moment_muB": 0.02}, "emptiest_Si_site_before_it_was_emptied": {"height_A": 1.69, "neighbours_A": {"Si": [2.37, 2.37, 2.38, 2.39]}, "next_atom_beyond_those_A": 3.66, "Voronoi_volume_A3": 21.2}, "nearest_atom_to_that_site_now_A": 2.08, "As_to_that_A": 2.28, "levels": {"r²SCAN": {"highest_filled": {"eV": -0.22, "share_near_the_defect": 0.43}, "lowest_empty": {"eV": 0.59, "share_near_the_defect": 0.42}, "cell_moment_muB": 1.0}}, "over_the_lowest_form_eV": {"r²SCAN": 0.98}}], "main_hops": [{"hop": 1, "between_forms": ["one that isn't listed", "one that isn't listed"], "atoms_that_move_A": [["Si", 1.98]], "Si_at_the_top": {"height_A": 3.18, "neighbours_A": {"Si": [2.43, 2.57, 2.76], "As": [2.7]}, "next_atom_beyond_those_A": 3.19, "Voronoi_volume_A3": 22.6, "Bader_charge_e": 0.11, "moment_muB": 0.02}, "levels": {"r²SCAN": {"highest_filled": {"eV": 0.3, "share_near_the_defect": 0.49}, "lowest_empty": {"eV": 0.5, "share_near_the_defect": 0.48}, "cell_moment_muB": 0.33}}, "top_over_the_lowest_form_eV": {"r²SCAN": 2.22}}, {"hop": 2, "between_forms": ["one that isn't listed", "one that isn't listed"], "atoms_that_move_A": [["As", 2.1]], "As_at_the_top": {"height_A": 3.27, "neighbours_A": {"Si": [2.59, 2.65, 2.67, 2.87]}, "next_atom_beyond_those_A": 3.18, "Voronoi_volume_A3": 23.2, "Bader_charge_e": -0.35, "moment_muB": 0.03}, "levels": {"r²SCAN": {"highest_filled": {"eV": -0.11, "share_near_the_defect": 0.45}, "lowest_empty": {"eV": 0.4, "share_near_the_defect": 0.51}, "cell_moment_muB": 1.0}}, "top_over_the_lowest_form_eV": {"r²SCAN": 2.22}}, {"hop": 3, "between_forms": ["D", "E"], "atoms_that_move_A": [["As", 2.2]], "As_at_the_top": {"height_A": 1.51, "neighbours_A": {"Si": [2.52, 2.77, 2.81, 2.91, 2.97, 3.15]}, "next_atom_beyond_those_A": 3.54, "Voronoi_volume_A3": 23.4, "Bader_charge_e": -0.33, "moment_muB": 0.03}, "levels": {"r²SCAN": {"highest_filled": {"eV": -0.2, "share_near_the_defect": 0.37}, "lowest_empty": {"eV": 0.21, "share_near_the_defect": 0.46}, "cell_moment_muB": 1.0}, "HSE06": {"highest_filled": {"eV": -0.12, "share_near_the_defect": 0.4}, "lowest_empty": {"eV": 0.49, "share_near_the_defect": 0.48}, "cell_moment_muB": 1.0}}, "top_over_its_two_ends_eV": {"r²SCAN": [1.73, 1.34]}, "top_over_the_lowest_form_eV": {"r²SCAN": 2.31}}], "lowest_route_along_[001]": {"hops_in_a_repeat": 39, "repeat_A": {"[001]": 5.44, "[1-30]": 0.0}, "highest_hop": 3, "migration_barrier_eV": {"r²SCAN": 2.31, "HSE06": 2.46, "DD-PBE0": 2.14, "PBEsol": 1.8}}, "lowest_route_along_[1-30]": {"hops_in_a_repeat": 30, "repeat_A": {"[001]": 0.0, "[1-30]": 8.61}, "highest_hop": 3, "migration_barrier_eV": {"r²SCAN": 2.31, "HSE06": 2.46, "DD-PBE0": 2.14, "PBEsol": 1.8}}}], "result": {"in the perfect crystal": {"migration_barrier_eV": {"r²SCAN": 1.14, "HSE06": 1.17, "DD-PBE0": 1.11, "PBEsol": 0.97}}, "along [001]": {"migration_barrier_eV": {"r²SCAN": 2.31, "HSE06": 2.46, "DD-PBE0": 2.14, "PBEsol": 1.8}}, "along [1-30]": {"migration_barrier_eV": {"r²SCAN": 2.31, "HSE06": 2.46, "DD-PBE0": 2.14, "PBEsol": 1.8}}, "segregation_energy_eV_negative_if_bound": {"r²SCAN": -1.07, "HSE06": -1.13, "DD-PBE0": -1.01, "PBEsol": -0.83}, "easiest_top_over_the_lowest_state_in_the_perfect_crystal_eV": {"r²SCAN": 1.24, "HSE06": 1.33, "DD-PBE0": 1.12, "PBEsol": 0.97}, "easiest_direction_less_the_perfect_crystal_eV": {"r²SCAN": 1.17, "HSE06": 1.29, "DD-PBE0": 1.03, "PBEsol": 0.83}, "agreement": "The methods agree on the sign. In r²SCAN, HSE06, DD-PBE0 and PBEsol the migration barrier is higher along the boundary. They span 0.46 eV, or 36% of the largest.", "with_the_segregation_energy_counted": {"about": "That difference plus the segregation energy is the change in the activation energy of the flux that this defect carries, while it's dilute and in equilibrium with the perfect crystal. A strongly bound one soon fills its sites, and then gains less. Another defect may carry more.", "easiest_direction_less_the_perfect_crystal_eV": {"r²SCAN": 0.1, "HSE06": 0.16, "DD-PBE0": 0.02, "PBEsol": 0.01}, "agreement": "In r²SCAN and HSE06 that flux has a higher activation energy along the boundary. In DD-PBE0 and PBEsol the difference is within 0.05 eV of zero. They span 0.15 eV, or 94% of the largest."}, "log10_rates": {"about": "The common logarithm of (kT/h) exp(−E/kT), per second, with that migration barrier as E. The prefactor is assumed, and entropies and correlation are left out, so it may be off by a few powers of ten. It's for a defect that is already there.", "at_400_C": {"easiest direction": {"r²SCAN": -4.1, "HSE06": -5.3, "DD-PBE0": -2.9, "PBEsol": -0.3, "spread": 5.0}, "perfect crystal": {"r²SCAN": 4.6, "HSE06": 4.4, "DD-PBE0": 4.8, "PBEsol": 5.9, "spread": 1.5}}, "at_1000_C": {"easiest direction": {"r²SCAN": 4.3, "HSE06": 3.7, "DD-PBE0": 5.0, "PBEsol": 6.3, "spread": 2.6}, "perfect crystal": {"r²SCAN": 8.9, "HSE06": 8.8, "DD-PBE0": 9.0, "PBEsol": 9.6, "spread": 0.8}}}}, "structures": {"of": "As in place of Si, with one Si vacancy, at the boundary, relaxed in r²SCAN", "cell_A": [[5.4442, 8.6081, 0.0], [-5.4442, 8.6081, 0.0], [0.0, 0.0, 31.271]], "boundary_at_z_A": 15.64, "symbols": "Si Si Si Si Si Si Si Si Si Si Si Si Si Si Si Si Si Si Si Si Si Si Si Si Si Si Si Si Si Si Si Si Si Si Si Si Si Si Si Si Si Si Si Si Si Si Si Si Si Si Si Si Si Si Si Si Si Si Si Si Si Si Si Si Si Si Si Si Si Si Si Si Si Si Si Si Si Si Si Si Si Si Si Si Si Si Si Si Si Si Si Si Si Si Si Si Si Si Si Si Si Si Si Si Si Si Si Si Si Si Si Si Si Si Si Si Si Si Si Si Si Si Si Si Si Si Si Si Si Si Si Si Si Si Si Si Si Si Si Si Si Si As", "lowest_form_A": [[4.72, 3.43, 0.38], [2.91, 1.88, 0.91], [3.71, 5.47, 0.99], [5.14, 7.25, 1.69], [1.07, 3.03, 1.89], [4.37, 7.33, 29.38], [0.31, 2.94, 29.58], [1.74, 1.17, 30.28], [2.53, 6.18, 30.36], [0.73, 7.73, 30.89], [4.72, 12.04, 0.38], [2.91, 10.48, 0.91], [3.71, 14.08, 0.99], [5.14, 15.86, 1.69], [1.07, 11.63, 1.89], [4.37, 15.94, 29.38], [0.31, 11.55, 29.58], [1.74, 9.77, 30.28], [2.53, 14.79, 30.36], [0.73, 16.34, 30.89], [3.84, 0.44, 2.57], [2.35, 4.78, 2.75], [1.03, 6.54, 3.52], [5.19, 2.11, 3.59], [2.44, 8.25, 4.33], [3.8, 3.88, 4.38], [5.13, 5.64, 5.23], [1.11, 1.33, 5.31], [3.78, 7.38, 6.09], [2.45, 3.08, 6.14], [1.08, 4.81, 6.98], [5.18, 0.47, 7.01], [2.43, 6.55, 7.84], [3.83, 2.22, 7.85], [5.18, 3.97, 8.68], [1.09, 8.26, 8.76], [2.46, 1.36, 9.56], [3.82, 5.69, 9.56], [1.13, 3.09, 10.42], [5.18, 7.41, 10.44], [3.79, 0.56, 11.33], [2.5, 4.79, 11.29], [5.18, 2.32, 12.11], [1.04, 6.44, 12.12], [2.37, 8.19, 12.86], [1.07, 1.52, 14.12], [5.14, 5.71, 13.89], [3.64, 7.4, 14.63], [1.54, 2.87, 16.26], [5.02, 0.66, 15.34], [0.7, 5.08, 15.97], [2.5, 6.64, 16.53], [0.18, 1.26, 17.36], [4.34, 5.48, 17.46], [1.65, 8.09, 18.21], [3.04, 3.63, 18.07], [4.37, 2.01, 19.09], [0.25, 6.44, 19.18], [2.98, 0.31, 19.92], [1.66, 4.62, 19.83], [0.31, 2.94, 20.83], [4.34, 7.24, 20.92], [1.66, 1.22, 21.69], [2.97, 5.48, 21.65], [4.36, 3.8, 22.54], [0.26, 8.13, 22.59], [3.01, 2.1, 23.44], [1.62, 6.38, 23.38], [0.27, 4.66, 24.28], [4.37, 0.4, 24.33], [2.98, 7.27, 25.11], [1.66, 2.98, 25.18], [4.34, 5.55, 25.97], [0.3, 1.26, 26.04], [1.65, 8.12, 26.88], [3.0, 3.88, 26.94], [0.25, 6.37, 27.7], [4.42, 2.2, 27.75], [3.09, 0.46, 28.52], [1.62, 4.72, 28.71], [3.84, 9.05, 2.56], [2.35, 13.39, 2.75], [1.03, 15.16, 3.52], [5.19, 10.71, 3.58], [2.45, 16.86, 4.34], [3.8, 12.49, 4.38], [5.14, 14.25, 5.24], [1.11, 9.93, 5.31], [3.8, 15.98, 6.1], [2.46, 11.68, 6.13], [1.08, 13.41, 6.94], [5.16, 9.08, 7.0], [2.43, 15.12, 7.83], [3.83, 10.83, 7.86], [5.18, 12.57, 8.72], [1.09, 16.84, 8.71], [2.48, 10.01, 9.6], [3.78, 14.28, 9.59], [1.11, 11.76, 10.41], [5.12, 16.0, 10.46], [3.87, 9.16, 11.32], [2.44, 13.45, 11.37], [5.27, 10.92, 12.22], [1.07, 15.21, 12.2], [2.36, 17.02, 13.07], [3.81, 12.55, 13.11], [1.1, 9.93, 13.73], [5.13, 14.32, 13.93], [3.72, 16.08, 14.69], [2.91, 11.07, 14.75], [4.59, 9.42, 15.3], [0.71, 13.77, 15.97], [2.52, 15.3, 16.54], [1.72, 11.74, 16.63], [0.4, 9.91, 17.39], [4.36, 14.12, 17.5], [1.55, 16.71, 18.18], [3.08, 12.4, 18.39], [4.36, 10.63, 19.18], [0.21, 15.03, 19.18], [2.99, 8.91, 19.99], [1.62, 13.3, 20.0], [0.26, 11.54, 20.81], [4.33, 15.86, 20.9], [1.63, 9.83, 21.7], [2.98, 14.13, 21.74], [4.38, 12.41, 22.55], [0.28, 16.74, 22.6], [3.0, 10.71, 23.42], [1.63, 15.01, 23.45], [0.27, 13.27, 24.28], [4.37, 9.01, 24.32], [2.99, 15.89, 25.16], [1.66, 11.59, 25.18], [4.34, 14.16, 25.98], [0.3, 9.87, 26.04], [1.64, 16.74, 26.9], [3.0, 12.5, 26.94], [0.24, 14.98, 27.69], [4.42, 10.81, 27.76], [3.08, 9.06, 28.52], [1.62, 13.34, 28.71], [3.71, 3.9, 13.18]], "top_of_the_easiest_route_A": [[4.72, 3.43, 0.38], [2.91, 1.88, 0.91], [3.71, 5.47, 0.99], [5.14, 7.25, 1.69], [1.07, 3.03, 1.89], [4.37, 7.33, 29.38], [0.31, 2.94, 29.58], [1.74, 1.17, 30.28], [2.53, 6.18, 30.36], [0.73, 7.73, 30.89], [4.72, 12.04, 0.38], [2.91, 10.48, 0.91], [3.71, 14.08, 0.99], [5.14, 15.86, 1.69], [1.07, 11.63, 1.89], [4.37, 15.94, 29.38], [0.31, 11.55, 29.58], [1.74, 9.77, 30.28], [2.53, 14.79, 30.36], [0.73, 16.34, 30.89], [3.82, 0.42, 2.56], [2.35, 4.78, 2.74], [1.02, 6.51, 3.52], [5.18, 2.08, 3.57], [2.43, 8.21, 4.32], [3.77, 3.84, 4.38], [5.12, 5.59, 5.22], [1.08, 1.27, 5.29], [3.75, 7.31, 6.08], [2.42, 3.02, 6.13], [1.02, 4.74, 6.95], [5.13, 0.39, 6.97], [2.38, 6.45, 7.81], [3.79, 2.13, 7.82], [5.13, 3.88, 8.67], [1.02, 8.15, 8.71], [2.42, 1.25, 9.53], [3.74, 5.57, 9.54], [1.07, 2.98, 10.36], [5.1, 7.3, 10.38], [3.74, 0.42, 11.3], [2.43, 4.64, 11.29], [5.2, 2.16, 12.11], [1.03, 6.34, 12.1], [2.49, 7.96, 12.9], [3.88, 3.94, 13.05], [1.02, 1.23, 13.79], [4.63, 9.31, 15.31], [2.93, 2.44, 14.68], [4.73, 0.87, 15.24], [0.82, 5.29, 15.96], [2.71, 6.92, 16.45], [1.76, 3.19, 16.57], [0.32, 1.39, 17.31], [4.4, 5.65, 17.5], [1.67, 8.22, 18.17], [3.11, 3.89, 18.34], [4.44, 2.14, 19.13], [0.32, 6.56, 19.19], [3.04, 0.44, 19.95], [1.69, 4.79, 20.0], [0.35, 3.04, 20.85], [4.38, 7.36, 20.91], [1.7, 1.32, 21.71], [3.04, 5.61, 21.74], [4.42, 3.88, 22.56], [0.32, 8.23, 22.6], [3.06, 2.18, 23.45], [1.66, 6.48, 23.44], [0.31, 4.73, 24.29], [4.41, 0.47, 24.33], [3.02, 7.35, 25.15], [1.69, 3.04, 25.19], [4.36, 5.6, 25.97], [0.33, 1.32, 26.05], [1.67, 8.16, 26.9], [3.02, 3.93, 26.95], [0.26, 6.4, 27.7], [4.43, 2.22, 27.76], [3.1, 0.48, 28.53], [1.62, 4.73, 28.71], [3.82, 9.03, 2.56], [2.34, 13.38, 2.74], [1.01, 15.12, 3.52], [5.18, 10.69, 3.57], [2.43, 16.82, 4.33], [3.78, 12.44, 4.37], [5.11, 14.2, 5.22], [1.08, 9.88, 5.29], [3.76, 15.91, 6.08], [2.43, 11.62, 6.11], [1.04, 13.34, 6.94], [5.14, 9.01, 6.97], [2.41, 15.03, 7.83], [3.79, 10.74, 7.82], [5.11, 12.49, 8.7], [1.05, 16.74, 8.69], [2.4, 9.88, 9.52], [3.71, 14.18, 9.62], [1.06, 11.6, 10.36], [5.11, 15.9, 10.44], [3.77, 9.04, 11.24], [2.32, 13.3, 11.4], [5.16, 10.79, 12.08], [0.81, 14.98, 12.2], [2.26, 16.69, 12.91], [3.79, 12.45, 13.1], [1.14, 9.75, 13.76], [5.12, 14.26, 13.92], [3.7, 16.05, 14.63], [2.92, 10.95, 14.75], [0.8, 13.82, 16.11], [2.59, 15.37, 16.57], [1.76, 11.74, 16.62], [0.32, 9.98, 17.32], [4.46, 14.23, 17.5], [1.66, 16.84, 18.18], [3.16, 12.47, 18.35], [4.46, 10.72, 19.14], [0.31, 15.17, 19.19], [3.04, 9.04, 19.95], [1.71, 13.4, 19.98], [0.35, 11.65, 20.83], [4.39, 15.98, 20.9], [1.7, 9.93, 21.7], [3.04, 14.23, 21.73], [4.41, 12.49, 22.56], [0.31, 16.84, 22.6], [3.05, 10.79, 23.44], [1.66, 15.09, 23.44], [0.31, 13.34, 24.29], [4.4, 9.08, 24.33], [3.02, 15.95, 25.15], [1.69, 11.64, 25.19], [4.36, 14.21, 25.98], [0.33, 9.92, 26.05], [1.67, 16.77, 26.9], [3.02, 12.54, 26.95], [0.26, 15.0, 27.7], [4.43, 10.83, 27.76], [3.1, 9.09, 28.53], [1.62, 13.34, 28.71], [4.28, 6.68, 14.12]]}, "run_times": ["search for forms and paths on the learned potential PET-MAD (143 atoms): 2,410 s on 16 vCPUs (AMD EPYC).", "r²SCAN relaxations of forms, paths and saddles in the DFT code, 83 runs (143 atoms): 328 to 5,248 s each on 8 vCPUs (AMD EPYC, Intel Xeon).", "search for forms and paths on the learned potential PET-MAD, 14 runs (143 to 215 atoms): 4 to 767 s each on 8 vCPUs (AMD EPYC, Intel Xeon).", "r²SCAN single point, with a search for lower electronic states, in the DFT code, 9 runs (143 to 144 atoms): 320 to 4,263 s each on 8 vCPUs (AMD EPYC, Intel Xeon).", "HSE06 stresses of the perfect crystal, for its lattice, in the DFT code (2 atoms): 7 s on 16 vCPUs (AMD EPYC).", "HSE06 single point, with a search for lower electronic states, in the DFT code, 3 runs (143 atoms): 1,198 to 1,815 s each on 16 vCPUs (AMD EPYC 9755, Intel Xeon).", "r²SCAN electronic permittivity of the perfect crystal (2 atoms): 3 s on 16 vCPUs (AMD EPYC).", "DD-PBE0 stresses of the perfect crystal, for its lattice, in the DFT code (2 atoms): 12 s on 16 vCPUs (AMD EPYC).", "DD-PBE0 single point, with a search for lower electronic states, in the DFT code, 3 runs (143 atoms): 930 to 1,446 s each on 16 vCPUs (AMD EPYC, Intel Xeon).", "PBEsol stresses of the perfect crystal, for its lattice, in the DFT code (2 atoms): 3 s on 16 vCPUs (AMD EPYC).", "PBEsol single point, with a search for lower electronic states, in the DFT code, 7 runs (143 to 216 atoms): 134 to 2,106 s each on 8 vCPUs (AMD EPYC, Intel Xeon).", "HSE06 single point, with a search for lower electronic states, in the DFT code, 2 runs (144 to 216 atoms): 21 to 27 s each on one H100.", "DD-PBE0 single point, with a search for lower electronic states, in the DFT code, 5 runs (144 to 216 atoms): 19 to 39 s each on one H200.", "r²SCAN band edges of the perfect crystal (2 atoms): 3 s on 16 vCPUs (AMD EPYC).", "HSE06 band edges of the perfect crystal (2 atoms): 5 s on 16 vCPUs (AMD EPYC).", "DD-PBE0 band edges of the perfect crystal (2 atoms): 5 s on 16 vCPUs (AMD EPYC).", "PBEsol band edges of the perfect crystal (2 atoms): 3 s on 16 vCPUs (AMD EPYC).", "r²SCAN relaxations of forms, paths and saddles in the DFT code, 9 runs (215 atoms): 433 to 5,968 s each on 16 vCPUs (AMD EPYC, Intel Xeon).", "r²SCAN single point, with a search for lower electronic states, in the DFT code, 6 runs (215 atoms): 22 to 43 s each on one H200.", "HSE06 single point, with a search for lower electronic states, in the DFT code, 3 runs (215 atoms): 27 to 51 s each on one H200.", "PBEsol single point, with a search for lower electronic states, in the DFT code, in which at least one calculation stopped for want of memory (215 atoms): 534 s on 8 vCPUs (AMD EPYC).", "PBEsol single point, with a search for lower electronic states, in the DFT code (215 atoms): 275 s on 16 vCPUs (AMD EPYC).", "r²SCAN single point, with a search for lower electronic states, in the DFT code (216 atoms): 206 s on 16 vCPUs (AMD EPYC)."]}